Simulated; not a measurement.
{"series": "Adsorption of the compounds MF3 on hydroxylated monoclinic HfO₂(-111), with 2.3 terminal OH, 2.3 bridging OH and 2.3 H₂O per nm²", "what_changes": "the central atom M", "about": "These values are gathered from the members' own records, and the series may have further members that aren't given here. A pair of members is compared in the methods that have both. The methods disagree on it if two put it in opposite orders, each by more than any stated margin, and it's otherwise too close to tell if one is within that margin. Signs are counted likewise. A percentage is null where the mean size is within the margin. Agreement between methods doesn't show that they're right.", "quantities": [{"quantity": "adsorption energy, in eV", "methods_and_checks": ["Plane-wave PAW DFT, with one adsorbate in a periodic slab's cell. A learned potential proposed the poses, r²SCAN+rVV10 relaxed the best, and the other functionals took its lowest structure, which they relaxed again on metals and left as it was elsewhere, so another form may be lower in them. Each value is for the lowest structure found in which the adsorbate stays whole, counted from the clean slab and the free adsorbate, and is negative for binding. A member that reacted in every start, or in effect in its lowest structure, is missing. Reactions weren't searched for and no barrier was calculated, so a member with no remark on a lower product may be only metastable too. Members can also differ in their cell, as each one's coverage shows, and unlike surfaces in their slab's thickness and in how fully they're ended."], "members": [{"member": "BF3", "note": "0.8 per nm²; F bonded to the surface's Hf at 2.20 Å, hydrogen-bonded, with 1 O–H bond of the slab opened; its class is unchecked against measurements", "r²SCAN+rVV10": -2.0, "rev-vdW-DF2": -1.71, "RPBE-D3": -1.38, "HSE06-D3": -1.92, "ωB97M-V": -1.96}, {"member": "NF3", "note": "0.8 per nm²; N bonded to the surface's Hf at 2.69 Å; the search also met a lower product of a reaction, at -5.01 eV in r²SCAN+rVV10; its class is unchecked against measurements", "r²SCAN+rVV10": -0.48, "rev-vdW-DF2": -0.28, "RPBE-D3": -0.14, "HSE06-D3": -0.31, "ωB97M-V": -0.44}, {"member": "ClF3", "note": "0.8 per nm²; F bonded to the surface's Hf at 2.10 Å, hydrogen-bonded, with 1 Cl–F bond much stretched; its class is unchecked against measurements; its own record has a doubt", "r²SCAN+rVV10": -1.86, "rev-vdW-DF2": -1.63, "RPBE-D3": -1.29, "HSE06-D3": -1.52, "ωB97M-V": -1.52}], "agreement": {"margin": 0.05, "all methods": {"on_each_member's_sign": {"agree": 3, "disagree": 0}, "on_each_pair's_order": {"agree": 3, "disagree": 0}}, "rev-vdW-DF2 against r²SCAN+rVV10": {"on_each_member's_sign": {"agree": 3, "disagree": 0}, "on_each_pair's_order": {"agree": 3, "disagree": 0}, "mean_difference": 0.24, "mean_absolute_difference_as_percent_of_the_mean_size": 16.6, "mean_absolute_difference_in_changes_between_members_as_percent_of_their_mean_size": 5.9}, "RPBE-D3 against r²SCAN+rVV10": {"on_each_member's_sign": {"agree": 3, "disagree": 0}, "on_each_pair's_order": {"agree": 3, "disagree": 0}, "mean_difference": 0.51, "mean_absolute_difference_as_percent_of_the_mean_size": 35.3, "mean_absolute_difference_in_changes_between_members_as_percent_of_their_mean_size": 18.4}, "HSE06-D3 against r²SCAN+rVV10": {"on_each_member's_sign": {"agree": 3, "disagree": 0}, "on_each_pair's_order": {"agree": 3, "disagree": 0}, "mean_difference": 0.197, "mean_absolute_difference_as_percent_of_the_mean_size": 13.6, "mean_absolute_difference_in_changes_between_members_as_percent_of_their_mean_size": 17.1}, "ωB97M-V against r²SCAN+rVV10": {"on_each_member's_sign": {"agree": 3, "disagree": 0}, "on_each_pair's_order": {"agree": 3, "disagree": 0}, "mean_difference": 0.14, "mean_absolute_difference_as_percent_of_the_mean_size": 9.7, "mean_absolute_difference_in_changes_between_members_as_percent_of_their_mean_size": 19.7}}}]}